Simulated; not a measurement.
{"series": "Paramagnetic pairs with Ti on a site of In in bixbyite In₂O₃, at the charge +1", "what_changes": "its partner (a small v is a vacancy)", "about": "These values are gathered from the members' own records, and the series may have further members that aren't given here. A pair of members is compared in the methods that have both. The methods disagree on it if two put it in opposite orders, each by more than any stated margin, and it's otherwise too close to tell if one is within that margin. Signs are counted likewise. A percentage is null where the mean size is within the margin. Agreement between methods doesn't show that they're right.", "quantities": [{"quantity": "the principal hyperfine coupling of ¹¹⁵In, for the shell and along the axis where it's largest in HSE06, in MHz", "methods_and_checks": ["These are calculated by DFT in VASP, in HSE06, a dielectric-dependent PBE0, r²SCAN and PBEsol, all at HSE06's static structure, with no spin–orbit coupling. Even in the hybrids, a small isotropic part can be off by tens of per cent or more for that reason, as each record's tests on radicals show. Each cell has one k-point. For the same spin density a coupling goes as 1/S. Against measured couplings, HSE06's median error in size was 7% for nuclei other than transition-metal guests' own, which passed our check, and 39% for those, which missed it: d³ and d⁵ ions were too small, and the d⁷ and d⁸ ions of Co, Ni and Cu too large."], "members": [{"member": "Mg_In, S = 1/2", "note": "on site 1 of In's 2 kinds (6 O at a mean 2.18 Å in the crystal) and site 2 of In's 2 kinds (6 O at a mean 2.19 Å in the crystal); the PAW file's error in its metal's a is large; perhaps not the lowest state", "HSE06": -127.0, "DD-PBE0": -124.0, "r²SCAN": -124.0, "PBEsol": -81.6}, {"member": "N_O, S = 1/2", "note": "on site 2 of In's 2 kinds (6 O at a mean 2.19 Å in the crystal); never the lowest charge", "HSE06": -215.0, "DD-PBE0": -212.0, "r²SCAN": -232.0, "PBEsol": -162.0}, {"member": "Zn_In, S = 1/2", "note": "on site 2 of In's 2 kinds (6 O at a mean 2.19 Å in the crystal) and site 2 of In's 2 kinds (6 O at a mean 2.19 Å in the crystal); perhaps not the lowest state", "HSE06": -126.0, "DD-PBE0": -125.0, "r²SCAN": -125.0, "PBEsol": -111.0}], "agreement": {"margin": 1.0, "all methods": {"on_each_member's_sign": {"agree": 3, "disagree": 0}, "on_each_pair's_order": {"agree": 2, "disagree": 0, "too_close_to_tell": 1}}, "DD-PBE0 against HSE06": {"on_each_member's_sign": {"agree": 3, "disagree": 0}, "on_each_pair's_order": {"agree": 2, "disagree": 0, "too_close_to_tell": 1}, "mean_difference": 2.33, "mean_absolute_difference_as_percent_of_the_mean_size": 1.5, "mean_absolute_difference_in_changes_between_members_as_percent_of_their_mean_size": 2.2}, "r²SCAN against HSE06": {"on_each_member's_sign": {"agree": 3, "disagree": 0}, "on_each_pair's_order": {"agree": 2, "disagree": 0, "too_close_to_tell": 1}, "mean_difference": -4.33, "mean_absolute_difference_as_percent_of_the_mean_size": 4.5, "mean_absolute_difference_in_changes_between_members_as_percent_of_their_mean_size": 22.5}, "PBEsol against HSE06": {"on_each_member's_sign": {"agree": 3, "disagree": 0}, "on_each_pair's_order": {"agree": 2, "disagree": 0, "too_close_to_tell": 1}, "mean_difference": 37.8, "mean_absolute_difference_as_percent_of_the_mean_size": 24.2, "mean_absolute_difference_in_changes_between_members_as_percent_of_their_mean_size": 42.7}}}, {"quantity": "the principal hyperfine coupling of ¹⁷O, for the shell and along the axis where it's largest in HSE06, in MHz", "methods_and_checks": ["These are calculated by DFT in VASP, in HSE06, a dielectric-dependent PBE0, r²SCAN and PBEsol, all at HSE06's static structure, with no spin–orbit coupling. Even in the hybrids, a small isotropic part can be off by tens of per cent or more for that reason, as each record's tests on radicals show. Each cell has one k-point. For the same spin density a coupling goes as 1/S. Against measured couplings, HSE06's median error in size was 7% for nuclei other than transition-metal guests' own, which passed our check, and 39% for those, which missed it: d³ and d⁵ ions were too small, and the d⁷ and d⁸ ions of Co, Ni and Cu too large."], "members": [{"member": "Mg_In, S = 1/2", "note": "on site 1 of In's 2 kinds (6 O at a mean 2.18 Å in the crystal) and site 2 of In's 2 kinds (6 O at a mean 2.19 Å in the crystal); the PAW file's error in its metal's a is large; perhaps not the lowest state", "HSE06": -258.0, "DD-PBE0": -254.0, "r²SCAN": -269.0, "PBEsol": -186.0}, {"member": "N_O, S = 1/2", "note": "on site 2 of In's 2 kinds (6 O at a mean 2.19 Å in the crystal); never the lowest charge", "HSE06": -64.5, "DD-PBE0": -64.1, "r²SCAN": -68.4, "PBEsol": -62.5}, {"member": "Zn_In, S = 1/2", "note": "on site 2 of In's 2 kinds (6 O at a mean 2.19 Å in the crystal) and site 2 of In's 2 kinds (6 O at a mean 2.19 Å in the crystal); perhaps not the lowest state", "HSE06": -293.0, "DD-PBE0": -290.0, "r²SCAN": -300.0, "PBEsol": -186.0}], "agreement": {"margin": 1.0, "all methods": {"on_each_member's_sign": {"agree": 3, "disagree": 0}, "on_each_pair's_order": {"agree": 2, "disagree": 0, "too_close_to_tell": 1}}, "DD-PBE0 against HSE06": {"on_each_member's_sign": {"agree": 3, "disagree": 0}, "on_each_pair's_order": {"agree": 3, "disagree": 0}, "mean_difference": 2.47, "mean_absolute_difference_as_percent_of_the_mean_size": 1.2, "mean_absolute_difference_in_changes_between_members_as_percent_of_their_mean_size": 1.6}, "r²SCAN against HSE06": {"on_each_member's_sign": {"agree": 3, "disagree": 0}, "on_each_pair's_order": {"agree": 3, "disagree": 0}, "mean_difference": -7.3, "mean_absolute_difference_as_percent_of_the_mean_size": 3.6, "mean_absolute_difference_in_changes_between_members_as_percent_of_their_mean_size": 3.1}, "PBEsol against HSE06": {"on_each_member's_sign": {"agree": 3, "disagree": 0}, "on_each_pair's_order": {"agree": 2, "disagree": 0, "too_close_to_tell": 1}, "mean_difference": 60.3, "mean_absolute_difference_as_percent_of_the_mean_size": 29.4, "mean_absolute_difference_in_changes_between_members_as_percent_of_their_mean_size": 46.0}}}]}